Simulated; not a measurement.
{"property": "nucleation of a metal on a surface: a small cluster, flat against heaped", "metal": "W", "atoms": 2, "substrate": "bare MgO(100)", "series": ["W clusters on bare MgO(100), by the number of atoms", "Clusters of 2 atoms on bare MgO(100), by the metal", "Clusters of 2 W atoms, by the substrate"], "slab": "The slab was cut from the bulk crystal, with 3 planes, of which the lowest is held. Its back is bare and relaxed. Its cell has 96 atoms.", "method": "Plane-wave PAW DFT, with a dipole correction, a 2×2 k-mesh shifted off Γ and 0.03 eV of Gaussian smearing, from which the energies are extrapolated to none. r²SCAN+rVV10 (cutoff 570 eV) chose the structures. PBEsol (510 eV) and rev-vdW-DF2 (510 eV) relaxed those again wherever they give a value, with no wider search. All are on r²SCAN+rVV10's lattice. HSE06+D3(BJ) (510 eV) gives single points on r²SCAN+rVV10's structures. In the DFT code each final energy had a search for lower electronic states with collinear spins, which doesn't try every magnetic order. There is no spin–orbit, zero-point or thermal term, and no vibrations were calculated. The free atom is in each method's lowest state, which needn't be the real atom's.", "search": "The learned potentials PET-MAD-S v1.6.0 and PET-OMat-S v1.0.0 (with D3) and a third one relaxed 350 random, grown and altered starts, and any that split or came within 4.3 Å of its periodic image was dropped. r²SCAN+rVV10 at 450 eV on a 1×1 k-mesh shifted off Γ began to relax 10 of their low structures, and went on with 4, of which 2 had the full settings. A potential also chose some of the relaxations' steps, but every structure here ends on DFT's own forces (at most 0.06 eV/Å, or 0.08 in the other relaxed methods).", "definitions": "A cluster is heaped if an atom sits on top of others, or stands over 1.2 Å above one and clearly further from the slab, so an upright one counts. Any other is called flat, and can be tilted, puckered or even three-dimensional. Either may be a saddle. One under which a bond of the slab has parted counts apart, as reacted. Reactions, alloying and defects weren't searched for. But for their difference, the energies are of the lower of flat and heaped, and a positive binding is a gain.", "known_errors": "This method missed our own marks against measurements. In r²SCAN+rVV10, dimers' binding on metals had a median error of 47% (0.09 eV; always guessing the measured median gives 34%), too strong in 6 of 14, with the right sign in 10 of 11 changes over 0.1 eV. Lone atoms' binding, nearly all on metals, had a median error of 26% (0.53 eV; always guessing the measured median gives 15%), too strong in 21 of 26, with the right sign in 48 of 62 changes over 0.1 eV. Whether the flat cluster of six is the lower gave the observed wetting in 50 of 59 pairs, and wrongly said 'wets' in 9 and 'does not wet' in 0, while guessing that metals alone are wetted gets 50. No nitride, silica or passivated face was among these. A search of twice the effort from another seed, on 25 random pairs of this sort, ended over 0.1 eV lower for 8 of 129 structures and as much higher for 1 (by at most 1.2 eV, or 11% of that one's binding against free atoms). It found 6 forms that the first hadn't, and missed 3. With a denser mesh (and a metal one layer thicker) or a wider sheet, the binding per atom of 12 clusters of four against free atoms moved by at most 0.09 eV (2%). Heaped less flat moved by at most 0.11 eV (10% of its mean size), but for one case whose new search missed the lowest heap, by 2.0 eV.", "energies_eV": {"binding per atom, against lone adatoms": {"r²SCAN+rVV10": 1.82, "PBEsol": 2.33, "rev-vdW-DF2": 2.11, "HSE06+D3(BJ)": 1.5}, "binding of the last atom, against a lone adatom": {"r²SCAN+rVV10": 3.64, "PBEsol": 4.65, "rev-vdW-DF2": 4.23, "HSE06+D3(BJ)": 3.0}, "energy per atom over the bulk metal": {"r²SCAN+rVV10": 5.16, "PBEsol": 5.17, "rev-vdW-DF2": 4.95}, "binding per atom, against free atoms": {"r²SCAN+rVV10": 3.2, "PBEsol": 3.97, "rev-vdW-DF2": 3.79, "HSE06+D3(BJ)": 3.2}}, "agreement_on_the_sign": {"binding per atom, against lone adatoms": "all 4 methods agree"}, "forms_not_found": {"heaped": "Of the heaped structures that r²SCAN+rVV10 followed, 4 became flat."}, "structures_in_r²SCAN+rVV10": {"surface_cell_ang": [[11.87, 0.0], [0.0, 11.87]], "flat": {"shape": "a line", "raised_atoms": 0, "distances_between_neighbours_ang": [2.19], "each_atom's_nearest_in_the_slab_ang": ["O 2.05", "O 2.05"], "heights_over_the_clean_slab's_highest_atom_but_H_ang": [2.11, 2.11], "largest_move_of_a_slab_atom_but_H_ang": 0.18, "bader_charge_e": -0.25, "atoms'_Hirshfeld_moments_muB": [0.8, -0.8], "moment_of_the_cell_muB": 0.0, "highest_filled_and_lowest_empty_level_on_the_mesh_from_the_vacuum_eV": [-3.79, -2.69], "binding_within_the_cluster_lifted_off_and_frozen_eV": 3.72, "binding_of_that_frozen_cluster_to_the_slab_eV": 2.68, "distance_to_its_periodic_image_ang": 9.7, "atoms_from_its_middle_ang": ["W -1.10 0.00 0.00", "W 1.10 0.00 0.00"], "nearest_slab_atoms_ang": ["O -1.52 0.00 -2.01", "O 1.51 0.00 -2.01", "Mg 0.00 1.65 -2.09", "Mg 0.00 -1.65 -2.09", "Mg -3.03 -1.54 -2.11", "Mg 3.02 1.54 -2.11", "Mg 3.03 -1.54 -2.11", "Mg -3.03 1.54 -2.11"]}}, "states_in_HSE06+D3(BJ)": {"flat": {"moment_of_the_cell_muB": 0.0, "highest_filled_and_lowest_empty_level_on_the_mesh_from_the_vacuum_eV": [-3.71, -2.42]}, "clean slab": {"band_edges_from_the_vacuum_on_a_2x2_mesh_through_Gamma_eV": [-6.11, -1.22]}}, "lone_adatom": {"binding_against_the_free_atom_eV": {"r²SCAN+rVV10": 1.38, "PBEsol": 1.65, "rev-vdW-DF2": 1.67, "HSE06+D3(BJ)": 1.7}, "in_r²SCAN+rVV10": {"each_atom's_nearest_in_the_slab_ang": ["O 2.01"], "heights_over_the_clean_slab's_highest_atom_but_H_ang": [2.15], "largest_move_of_a_slab_atom_but_H_ang": 0.14, "bader_charge_e": -0.14, "atoms'_Hirshfeld_moments_muB": [3.7], "moment_of_the_cell_muB": 4.0, "highest_filled_and_lowest_empty_level_on_the_mesh_from_the_vacuum_eV": [-3.79, -2.11]}}, "free_atom's_unpaired_electrons": {"r²SCAN+rVV10": 6.0, "PBEsol": 6.0, "rev-vdW-DF2": 6.0, "HSE06+D3(BJ)": 6.0}, "bulk_metal_cohesive_energy_eV": {"r²SCAN+rVV10": 8.35, "PBEsol": 9.14, "rev-vdW-DF2": 8.73}, "clean_slab_in_r²SCAN+rVV10": {"band_edges_from_the_vacuum_on_a_2x2_mesh_through_Gamma_eV": [-5.46, -1.36]}, "run_times": ["relaxations with a learned potential, and not DFT, 4 runs (97 to 98 atoms): 1 to 13 s each on one shared H100.", "search for a cluster's structures on the learned potential PET-MAD-S v1.6.0, 2 runs (97 to 98 atoms): 218 to 632 s each on 8 vCPUs (AMD EPYC).", "search for a cluster's structures on the learned potential PET-OMat-S v1.0.0, 2 runs (97 to 98 atoms): 125 to 450 s each on 8 vCPUs (AMD EPYC).", "r²SCAN+rVV10 points of a first look at a cluster, in the DFT code, 4 runs (97 to 98 atoms): 378 to 760 s each on 8 vCPUs (AMD EPYC, Intel Xeon).", "r²SCAN+rVV10 points of a first look at a cluster (first steps chosen on PET-MAD-S v1.6.0, corrected to them), in the DFT code, 2 runs (97 to 98 atoms): 543 to 616 s each on 8 vCPUs (AMD EPYC, AMD EPYC 9755).", "r²SCAN+rVV10 points of a first look at a cluster (first steps chosen on PET-OMat-S v1.0.0, corrected to them), in the DFT code, 8 runs (97 to 98 atoms): 283 to 887 s each on 8 vCPUs (AMD EPYC, Intel Xeon).", "r²SCAN+rVV10 points that relax a cluster (first steps chosen on PET-MAD-S v1.6.0, corrected to them), in the DFT code, 2 runs (97 to 98 atoms): 221 to 352 s each on 8 vCPUs (AMD EPYC, Intel Xeon).", "r²SCAN+rVV10 points that relax a cluster, in the DFT code (98 atoms): 786 s on 8 vCPUs (Intel Xeon).", "r²SCAN+rVV10 points that relax a cluster (first steps chosen on PET-OMat-S v1.0.0, corrected to them), in the DFT code, 3 runs (97 to 98 atoms): 404 to 1,223 s each on 8 vCPUs (AMD EPYC, AMD EPYC 9755, Intel Xeon).", "r²SCAN+rVV10 points that relax a cluster, with the search for lower states (first steps chosen on PET-OMat-S v1.0.0, corrected to them), in the DFT code (98 atoms): 727 s on 16 vCPUs (Intel Xeon Platinum 8488C).", "r²SCAN+rVV10 points that relax a cluster, with the search for lower states, in the DFT code (98 atoms): 1,733 s on 16 vCPUs (AMD EPYC).", "PBEsol points that relax a cluster, with the search for lower states (first steps chosen on PET-OMat-S v1.0.0, corrected to them), in the DFT code (98 atoms): 413 s on 16 vCPUs (Intel Xeon).", "rev-vdW-DF2 points that relax a cluster, with the search for lower states (first steps chosen on PET-OMat-S v1.0.0, corrected to them), in the DFT code (98 atoms): 675 s on 16 vCPUs (Intel Xeon).", "HSE06+D3(BJ) single point of a cluster on its slab, with the search for lower states, in the DFT code, 2 runs (97 to 98 atoms): 2,141 to 2,502 s each on 32 vCPUs (AMD EPYC, Intel Xeon).", "r²SCAN+rVV10 single points of a cluster lifted off its slab, with the search for lower states, in the DFT code (2 atoms): 93 s on 8 vCPUs (AMD EPYC).", "r²SCAN+rVV10 relaxation of a clean slab (96 atoms): 110 s on 16 vCPUs (AMD EPYC).", "test of whether clusters break a slab's bonds, on the learned potential PET-MAD-S v1.6.0 (100 atoms): 256 s on 4 vCPUs (AMD EPYC).", "test of whether clusters break a slab's bonds, on the learned potential PET-OMat-S v1.0.0 (100 atoms): 208 s on 4 vCPUs (AMD EPYC).", "drawing of a cluster's random starts, 14 runs (97 to 102 atoms): 1 to 3 s each on 4 vCPUs (AMD EPYC).", "r²SCAN+rVV10 points that relax a cluster, with the search for lower states (first steps chosen on PET-MAD-S v1.6.0, corrected to them), in the DFT code (97 atoms): 305 s on 16 vCPUs (AMD EPYC).", "PBEsol relaxation of a clean slab, 2 runs (96 atoms): 14 to 66 s each on 16 vCPUs (AMD EPYC).", "PBEsol points that relax a cluster, with the search for lower states (first steps chosen on PET-MAD-S v1.6.0, corrected to them), in the DFT code (97 atoms): 389 s on 16 vCPUs (AMD EPYC).", "rev-vdW-DF2 relaxation of a clean slab, 2 runs (96 atoms): 28 to 109 s each on 16 vCPUs (AMD EPYC).", "rev-vdW-DF2 points that relax a cluster, with the search for lower states (first steps chosen on PET-MAD-S v1.6.0, corrected to them), in the DFT code (97 atoms): 708 s on 16 vCPUs (Intel Xeon).", "r²SCAN+rVV10 single point of a clean slab, with the search for lower states, in the DFT code (96 atoms): 92 s on 16 vCPUs (AMD EPYC).", "r²SCAN+rVV10 states of a free atom in the DFT code (1 atoms): 43 s on 8 vCPUs (AMD EPYC).", "r²SCAN+rVV10 relaxation of a bulk metal in the DFT code (1 atoms): 11 s on 8 vCPUs (AMD EPYC).", "r²SCAN+rVV10 single point of a clean slab, for its band edges, in the DFT code (96 atoms): 9 s on one H200.", "PBEsol single point of a clean slab, with the search for lower states, in the DFT code (96 atoms): 52 s on 16 vCPUs (AMD EPYC).", "PBEsol states of a free atom in the DFT code (1 atoms): 14 s on 8 vCPUs (AMD EPYC).", "PBEsol relaxation of a bulk metal in the DFT code (1 atoms): 8 s on 8 vCPUs (AMD EPYC).", "rev-vdW-DF2 single point of a clean slab, with the search for lower states, in the DFT code (96 atoms): 68 s on 16 vCPUs (AMD EPYC).", "rev-vdW-DF2 states of a free atom in the DFT code (1 atoms): 27 s on 8 vCPUs (AMD EPYC).", "rev-vdW-DF2 relaxation of a bulk metal in the DFT code (1 atoms): 9 s on 8 vCPUs (AMD EPYC).", "HSE06+D3(BJ) single point of a clean slab, with the search for lower states, in the DFT code (96 atoms): 44 s on one H200.", "HSE06+D3(BJ) states of a free atom in the DFT code (1 atoms): 36 s on 8 vCPUs (AMD EPYC).", "HSE06+D3(BJ) single point of a clean slab, for its band edges, in the DFT code (96 atoms): 10 s on one H100."]}